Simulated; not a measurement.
{"material": "F-43m AlAs(110) on P6₃cm YInO₃(11-20)", "family": "junctions of semiconductors and insulators", "design": {"substrate": "YInO3", "film": "AlAs", "fit": 1}, "method": "One abrupt interface between two stoichiometric slabs in vacuum, at 0 K, with the film strained to the substrate. Indices are on the axes of each space group's standard setting. Each crystal was relaxed beforehand in r²SCAN+rVV10 in VASP. The learned potential PET-MAD ranked its faces and endings, and with D3 chose the arrangement, and but for magnetic metals and some other magnets set the film's thinning and inner displacements and each slab's far face, which DFT holds as they are. r²SCAN+rVV10 in our DFT code (PAW, 480 eV, dipole correction) relaxed up to 6 Å on each side of the interface, and the same atoms of each slab alone, for up to three pairs of endings. The values are those of the pair with the highest work of separation less the cost of its two cuts, which is the potential's less what the bare slabs gain in DFT. Band edges are those of the unstrained bulk crystals in HSE06, plus any spin–orbit shift from r²SCAN in VASP, lined up by the atoms' potentials in each slab's middle, and followed to the interface along any field there.", "check_against_measurements": {"summary": "The valence offsets were compared with published measurements on 103 pairs, whatever face was measured, and the conduction offsets on 40, many of them derived from measured gaps. They were 0.91 and 0.93 eV off (root mean square). Half of the valence offsets were within 0.38 eV, but 19 missed by over 1 eV, and the worst by 3.9 eV. Sorted afterwards, those with a face that is said to be made neutral by a partly filled plane, or with a warning of a field, did no better than predicting no change, and those with a gap of over 6 eV were about 1.2 eV off. The work and the dipole are unchecked. About a fifth of the library was added after this comparison: most of its magnets, ordered alloys and semimetals, every crystal of over 24 atoms, and those with Pr, Nd or a noble gas.", "properties": {"valence offset": {"bar": "missed, with a mean error in a change of 0.92 eV, against a bar of 0.35 and 1.76 for predicting no change", "least_change_taken_as_resolved": "0.95 eV"}, "conduction offset": {"bar": "missed, with a mean error in a change of 0.70 eV, against a bar of 0.35 and 1.42 for predicting no change", "least_change_taken_as_resolved": "0.95 eV"}}}, "known_limit": "Our DFT code often warns that a k-mesh, which is shifted off Γ, lacks the crystal's symmetry. For 107 bulk crystals with that warning, the HSE06 gaps were within 0.1 eV of VASP's. Its effect on the slabs is untested.", "warnings": ["Only those faces of YInO₃ that have small cells were tried, so it may have one of lower energy.", "Nothing tests how far the two crystals would react in time, or whether this interface could be grown. Other faces, endings or oxygen contents can give very different values."], "substrate": {"formula": "YInO3", "space_group": "P6_3cm", "lattice_lengths_A": [6.275, 6.275, 12.263], "face": "(11-20)", "cells_in_the_ending": 1, "outer_planes_before_relaxing": "In₃O₅, O at 0.4 Å, Y₆O₆ at 1.2 Å, In₃O₅ at 2.2 Å", "on_the_relaxed_bare_face": "each element's outermost atom lies at a depth of 0.0 Å for O, 0.2 Å for In and 1.2 Å for Y", "hse06_gap_eV": 3.57, "r2scan_rvv10_gap_without_spin_orbit_coupling_eV": 2.59, "spin_orbit_coupling_included": true, "bare_ionisation_energy_eV": 6.85, "bare_electron_affinity_eV": 3.27}, "film": {"formula": "AlAs", "space_group": "F-43m", "lattice_lengths_A": [5.667, 5.667, 5.667], "face": "(110)", "cells_in_the_ending": 1, "outer_planes_before_relaxing": "AlAs, AlAs at 2.0 Å", "on_the_relaxed_bare_face": "each element's outermost atom lies at a depth of 0.0 Å for As and 0.7 Å for Al", "note": "The lattice lengths are the unstrained crystal's, and the bare levels the strained film's.", "hse06_gap_eV": 1.98, "r2scan_rvv10_gap_without_spin_orbit_coupling_eV": 1.76, "spin_orbit_coupling_included": true, "bare_ionisation_energy_eV": 5.7, "bare_electron_affinity_eV": 3.72}, "fit": "6 cells of AlAs(110) on 1 of YInO₃(11-20), with [001] along [1-100], in 133.3 Å² and 288 atoms; the film is strained by +2.0% and −4.1% in the plane and +1.3% along its normal", "values": {"valence_offset_eV": 2.28, "conduction_offset_eV": 0.69, "work_of_separation_J_per_m2": 1.37, "shortest_distance_across_A": 1.76, "interface_dipole_eV": 1.14, "alignment": "staggered (type II), with the lower conduction edge in YInO₃ and the higher valence edge in AlAs"}, "standard_errors": {}, "definitions": {"valence_offset_eV": "The film's valence edge less the substrate's.", "conduction_offset_eV": "The film's conduction edge less the substrate's.", "work_of_separation_J_per_m2": "The energy to part the interface into two relaxed slabs, with the film still strained.", "shortest_distance_across_A": "The shortest distance between an atom of the substrate and one of the film.", "interface_dipole_eV": "How far joining raises the film's levels against the substrate's, from where a common vacuum level puts them."}, "search": ["the learned potential PET-MAD, with D3's dispersion, relaxed 32 placings, and has a work of separation of 1.38 J/m² for this one", "YInO₃ ends, before relaxing and in one cell of its face, in In₃O₅, O at 0.4 Å, Y₆O₆ at 1.2 Å, In₃O₅ at 2.2 Å", "AlAs ends, before relaxing and in one cell of its face, in AlAs, AlAs at 2.0 Å"], "other_endings": [], "bonding": "shortest distance across 1.76 Å (Al–O, the film's atom first); contacts within 1.17 times their covalent radii and 0.7 Å of both atoms' shortest: Al–O 3.0 per nm² at 1.76–1.79 Å, As–In 2.3 per nm² at 2.53–2.75 Å, As–Y 3.0 per nm² at 3.07–3.48 Å", "structure": {"cell_A": [[10.869, 0.0, 0.0], [0.0, 12.263, 0.0], [0.0, 0.0, 50.4]], "symbols": "O O O In In In O O O Y Y Y Y Y Y O O O O O O O O O In In In O O O O O O In In In O O O Y Y Y Y Y Y O O O O O O O O O In In In O O O O O O In In In O O O Y Y Y Y Y Y O O O O O O O O O In In In O O O O O O In In In O O O Y Y Y Y Y Y O O O O O O O O O In In In O O O O O O In In In O O O Y Y Y Y Y Y O O O O O O O O O In In In O O O O O O In In In O O O Y Y Y Y Y Y O O O O O O O O O In In In O O O Al As Al As Al As Al As Al As Al As Al As Al As Al As Al As Al As Al As Al As Al As Al As Al As Al As Al As Al As Al As Al As Al As Al As Al As Al As Al As Al As Al As Al As Al As Al As Al As Al As Al As Al As Al As Al As Al As Al As Al As Al As Al As Al As Al As Al As Al As Al As Al As Al As Al As Al As Al As Al As Al As", "substrate_atoms": 180, "positions_from_the_learned_potential_A": [[0.0, 7.45, 7.05], [7.38, 11.36, 7.19], [3.5, 11.36, 7.19], [0.0, 9.47, 7.3], [7.25, 9.35, 7.31], [3.63, 9.35, 7.31], [7.14, 7.33, 7.23], [3.74, 7.34, 7.23], [0.0, 11.48, 7.34], [5.44, 12.05, 8.36], [5.44, 6.12, 8.28], [1.85, 0.36, 8.31], [9.1, 6.65, 8.31], [9.02, 0.36, 8.31], [1.78, 6.65, 8.31], [5.44, 3.82, 8.26], [5.44, 9.69, 8.36], [1.82, 2.72, 8.23], [9.07, 9.06, 8.35], [9.05, 2.72, 8.23], [1.81, 9.06, 8.35], [0.0, 5.35, 9.02], [3.85, 1.12, 9.18], [7.02, 1.12, 9.18], [3.62, 3.26, 9.13], [7.25, 3.26, 9.13], [0.0, 3.21, 9.12], [3.39, 5.39, 9.31], [7.48, 5.39, 9.31], [0.0, 1.06, 9.44], [5.44, 7.25, 10.16], [2.0, 11.48, 10.25], [8.87, 11.48, 10.25], [5.44, 9.35, 10.42], [1.82, 9.41, 10.4], [9.05, 9.41, 10.4], [1.63, 7.3, 10.43], [9.24, 7.3, 10.44], [5.44, 11.43, 10.54], [0.0, 12.23, 11.37], [0.0, 6.01, 11.36], [7.24, 0.44, 11.37], [3.61, 6.46, 11.36], [3.63, 0.44, 11.37], [7.26, 6.46, 11.36], [0.0, 3.62, 11.31], [0.0, 9.81, 11.38], [7.25, 2.94, 11.32], [3.62, 9.0, 11.39], [3.62, 2.94, 11.32], [7.25, 9.0, 11.39], [5.43, 5.33, 12.22], [9.21, 1.15, 12.32], [1.66, 1.15, 12.32], [9.06, 3.25, 12.41], [1.81, 3.25, 12.41], [5.43, 3.25, 12.41], [8.9, 5.33, 12.5], [1.97, 5.33, 12.5], [5.43, 1.15, 12.58], [0.0, 7.28, 13.28], [7.4, 11.46, 13.36], [3.46, 11.46, 13.36], [0.0, 9.38, 13.45], [7.25, 9.38, 13.45], [3.62, 9.38, 13.45], [7.1, 7.28, 13.54], [3.77, 7.28, 13.54], [0.0, 11.46, 13.64], [5.43, 12.2, 14.5], [5.43, 6.07, 14.5], [1.81, 0.37, 14.5], [9.06, 6.51, 14.5], [9.06, 0.37, 14.5], [1.81, 6.51, 14.5], [5.43, 3.65, 14.5], [5.43, 9.78, 14.5], [1.81, 2.91, 14.5], [9.06, 9.04, 14.5], [9.06, 2.91, 14.5], [1.81, 9.04, 14.5], [0.0, 5.33, 15.36], [3.77, 1.15, 15.46], [7.1, 1.15, 15.46], [3.62, 3.25, 15.54], [7.25, 3.25, 15.54], [0.0, 3.25, 15.54], [3.46, 5.33, 15.64], [7.4, 5.33, 15.64], [0.0, 1.15, 15.72], [5.43, 7.28, 16.42], [1.97, 11.46, 16.5], [8.9, 11.46, 16.5], [5.43, 9.38, 16.59], [1.81, 9.38, 16.59], [9.06, 9.38, 16.59], [1.66, 7.28, 16.68], [9.21, 7.28, 16.68], [5.43, 11.46, 16.77], [0.0, 12.2, 17.64], [0.0, 6.07, 17.64], [7.25, 0.37, 17.64], [3.62, 6.51, 17.64], [3.62, 0.37, 17.64], [7.25, 6.51, 17.64], [0.0, 3.65, 17.64], [0.0, 9.78, 17.64], [7.25, 2.91, 17.64], [3.62, 9.04, 17.64], [3.62, 2.91, 17.64], [7.25, 9.04, 17.64], [5.43, 5.33, 18.5], [9.21, 1.15, 18.59], [1.66, 1.15, 18.59], [9.06, 3.25, 18.68], [1.81, 3.25, 18.68], [5.43, 3.25, 18.68], [8.9, 5.33, 18.77], [1.97, 5.33, 18.77], [5.43, 1.15, 18.86], [0.0, 7.28, 19.55], [7.4, 11.46, 19.64], [3.46, 11.46, 19.64], [0.0, 9.38, 19.73], [7.25, 9.38, 19.73], [3.62, 9.38, 19.73], [7.12, 7.28, 19.85], [3.81, 7.29, 19.82], [10.85, 11.46, 19.9], [5.42, 12.17, 20.73], [5.44, 6.07, 20.78], [1.81, 0.36, 20.73], [9.08, 6.52, 20.75], [9.04, 0.37, 20.74], [1.83, 6.56, 20.72], [5.46, 3.67, 20.77], [5.44, 9.75, 20.84], [1.83, 2.91, 20.78], [9.06, 9.08, 20.8], [9.02, 2.9, 20.77], [1.82, 9.06, 20.77], [0.01, 5.3, 21.59], [3.79, 1.18, 21.65], [7.07, 1.13, 21.74], [3.64, 3.3, 21.81], [7.22, 3.24, 21.82], [10.86, 3.21, 21.75], [3.49, 5.38, 21.85], [7.47, 5.31, 22.05], [10.83, 1.1, 21.93], [5.48, 7.13, 22.81], [2.04, 11.46, 22.7], [8.84, 11.57, 22.85], [5.41, 9.36, 22.96], [1.82, 9.39, 22.95], [9.11, 9.43, 22.91], [1.58, 7.3, 22.87], [9.28, 7.27, 22.95], [5.44, 11.52, 23.11], [0.08, 12.17, 23.81], [0.07, 5.96, 23.73], [7.21, 0.3, 23.81], [3.51, 6.56, 23.8], [3.58, 0.47, 23.74], [7.37, 6.73, 23.85], [10.71, 3.57, 23.82], [0.01, 9.9, 23.84], [7.13, 2.76, 23.91], [3.63, 8.92, 23.88], [3.87, 2.88, 23.83], [7.28, 8.98, 23.74], [4.77, 5.27, 25.45], [9.32, 1.12, 25.18], [1.64, 1.26, 24.38], [8.98, 3.21, 24.82], [1.83, 3.21, 24.83], [5.43, 3.23, 25.24], [9.09, 5.34, 25.17], [1.95, 5.17, 24.44], [4.88, 1.14, 25.6], [8.63, 1.17, 42.68], [2.08, 3.21, 43.35], [0.92, 3.21, 41.19], [10.43, 1.17, 41.06], [9.04, 1.17, 39.04], [2.25, 3.21, 39.09], [0.91, 3.21, 37.04], [10.43, 1.17, 37.04], [9.06, 1.17, 35.01], [2.28, 3.21, 35.01], [0.91, 3.21, 32.98], [10.43, 1.17, 32.98], [9.1, 1.14, 30.91], [2.23, 3.21, 30.95], [0.88, 3.22, 28.89], [10.4, 1.16, 28.81], [8.84, 0.98, 26.89], [2.62, 3.19, 27.24], [3.2, 1.17, 42.68], [7.51, 3.21, 43.35], [6.36, 3.21, 41.19], [5.0, 1.17, 41.06], [3.61, 1.17, 39.04], [7.68, 3.21, 39.09], [6.35, 3.21, 37.04], [4.99, 1.17, 37.04], [3.63, 1.17, 35.01], [7.71, 3.21, 35.01], [6.35, 3.21, 32.98], [4.99, 1.17, 32.98], [3.57, 1.15, 30.99], [7.79, 3.21, 31.02], [6.28, 3.22, 29.15], [5.05, 1.12, 29.09], [3.82, 1.01, 27.01], [7.5, 3.21, 27.07], [8.63, 5.26, 42.68], [2.08, 7.3, 43.35], [0.92, 7.3, 41.19], [10.43, 5.25, 41.06], [9.04, 5.26, 39.04], [2.25, 7.3, 39.09], [0.91, 7.3, 37.04], [10.43, 5.26, 37.04], [9.06, 5.25, 35.01], [2.28, 7.3, 35.01], [0.91, 7.3, 32.98], [10.43, 5.26, 32.98], [9.11, 5.28, 30.91], [2.22, 7.3, 30.92], [0.96, 7.24, 28.78], [10.37, 5.26, 28.79], [8.73, 5.44, 26.91], [2.18, 7.29, 26.68], [3.2, 5.26, 42.68], [7.51, 7.3, 43.35], [6.36, 7.3, 41.19], [5.0, 5.25, 41.06], [3.61, 5.26, 39.04], [7.68, 7.3, 39.09], [6.35, 7.3, 37.04], [4.99, 5.26, 37.04], [3.63, 5.25, 35.01], [7.71, 7.3, 35.01], [6.35, 7.3, 32.98], [4.99, 5.26, 32.98], [3.58, 5.27, 30.97], [7.75, 7.32, 30.96], [6.31, 7.32, 29.0], [5.01, 5.29, 29.02], [3.75, 5.38, 26.91], [7.37, 7.42, 26.83], [8.63, 9.35, 42.68], [2.08, 11.39, 43.35], [0.92, 11.38, 41.19], [10.43, 9.34, 41.06], [9.04, 9.34, 39.04], [2.25, 11.39, 39.09], [0.91, 11.39, 37.04], [10.43, 9.34, 37.04], [9.06, 9.34, 35.01], [2.28, 11.39, 35.01], [0.91, 11.39, 32.98], [10.43, 9.34, 32.98], [9.12, 9.34, 30.94], [2.21, 11.39, 30.92], [0.98, 11.43, 28.76], [10.5, 9.35, 28.89], [8.67, 9.36, 27.33], [2.23, 11.41, 26.65], [3.2, 9.35, 42.68], [7.51, 11.39, 43.35], [6.36, 11.38, 41.19], [5.0, 9.34, 41.06], [3.61, 9.34, 39.04], [7.68, 11.39, 39.09], [6.35, 11.39, 37.04], [4.99, 9.34, 37.04], [3.63, 9.34, 35.01], [7.71, 11.39, 35.01], [6.35, 11.39, 32.98], [4.99, 9.34, 32.98], [3.57, 9.35, 30.99], [7.75, 11.36, 30.95], [6.36, 11.36, 28.93], [4.96, 9.36, 29.0], [3.25, 9.34, 27.28], [7.42, 11.3, 26.73]], "relaxed_positions_A": [[0.0, 7.45, 7.05], [7.38, 11.36, 7.19], [3.5, 11.36, 7.19], [0.0, 9.47, 7.3], [7.25, 9.35, 7.31], [3.63, 9.35, 7.31], [7.14, 7.33, 7.23], [3.74, 7.34, 7.23], [0.0, 11.48, 7.34], [5.44, 12.05, 8.36], [5.44, 6.12, 8.28], [1.85, 0.36, 8.31], [9.1, 6.65, 8.31], [9.02, 0.36, 8.31], [1.78, 6.65, 8.31], [5.44, 3.82, 8.26], [5.44, 9.69, 8.36], [1.82, 2.72, 8.23], [9.07, 9.06, 8.35], [9.05, 2.72, 8.23], [1.81, 9.06, 8.35], [0.0, 5.35, 9.02], [3.85, 1.12, 9.18], [7.02, 1.12, 9.18], [3.62, 3.26, 9.13], [7.25, 3.26, 9.13], [0.0, 3.21, 9.12], [3.39, 5.39, 9.31], [7.48, 5.39, 9.31], [0.0, 1.06, 9.44], [5.44, 7.25, 10.16], [2.0, 11.48, 10.25], [8.87, 11.48, 10.25], [5.44, 9.35, 10.42], [1.82, 9.41, 10.4], [9.05, 9.41, 10.4], [1.63, 7.3, 10.43], [9.24, 7.3, 10.44], [5.44, 11.43, 10.54], [0.0, 12.23, 11.37], [0.0, 6.01, 11.36], [7.24, 0.44, 11.37], [3.61, 6.46, 11.36], [3.63, 0.44, 11.37], [7.26, 6.46, 11.36], [0.0, 3.62, 11.31], [0.0, 9.81, 11.38], [7.25, 2.94, 11.32], [3.62, 9.0, 11.39], [3.62, 2.94, 11.32], [7.25, 9.0, 11.39], [5.43, 5.33, 12.22], [9.21, 1.15, 12.32], [1.66, 1.15, 12.32], [9.06, 3.25, 12.41], [1.81, 3.25, 12.41], [5.43, 3.25, 12.41], [8.9, 5.33, 12.5], [1.97, 5.33, 12.5], [5.43, 1.15, 12.58], [0.0, 7.28, 13.28], [7.4, 11.46, 13.36], [3.46, 11.46, 13.36], [0.0, 9.38, 13.45], [7.25, 9.38, 13.45], [3.62, 9.38, 13.45], [7.1, 7.28, 13.54], [3.77, 7.28, 13.54], [0.0, 11.46, 13.64], [5.43, 12.2, 14.5], [5.43, 6.07, 14.5], [1.81, 0.37, 14.5], [9.06, 6.51, 14.5], [9.06, 0.37, 14.5], [1.81, 6.51, 14.5], [5.43, 3.65, 14.5], [5.43, 9.78, 14.5], [1.81, 2.91, 14.5], [9.06, 9.04, 14.5], [9.06, 2.91, 14.5], [1.81, 9.04, 14.5], [0.0, 5.33, 15.36], [3.77, 1.15, 15.46], [7.1, 1.15, 15.46], [3.62, 3.25, 15.54], [7.25, 3.25, 15.54], [0.0, 3.25, 15.54], [3.46, 5.33, 15.64], [7.4, 5.33, 15.64], [0.0, 1.15, 15.72], [5.43, 7.28, 16.42], [1.97, 11.46, 16.5], [8.9, 11.46, 16.5], [5.43, 9.38, 16.59], [1.81, 9.38, 16.59], [9.06, 9.38, 16.59], [1.66, 7.28, 16.68], [9.21, 7.28, 16.68], [5.43, 11.46, 16.77], [0.0, 12.2, 17.64], [0.0, 6.07, 17.64], [7.25, 0.37, 17.64], [3.62, 6.51, 17.64], [3.62, 0.37, 17.64], [7.25, 6.51, 17.64], [0.0, 3.65, 17.64], [0.0, 9.78, 17.64], [7.25, 2.91, 17.64], [3.62, 9.04, 17.64], [3.62, 2.91, 17.64], [7.25, 9.04, 17.64], [5.43, 5.33, 18.5], [9.21, 1.15, 18.59], [1.66, 1.15, 18.59], [9.06, 3.25, 18.68], [1.81, 3.25, 18.68], [5.43, 3.25, 18.68], [8.9, 5.33, 18.77], [1.97, 5.33, 18.77], [5.43, 1.15, 18.86], [0.0, 7.28, 19.55], [7.4, 11.46, 19.64], [3.46, 11.46, 19.64], [0.0, 9.38, 19.73], [7.25, 9.38, 19.73], [3.62, 9.38, 19.73], [7.12, 7.28, 19.83], [3.81, 7.29, 19.8], [10.85, 11.46, 19.88], [5.42, 12.17, 20.74], [5.45, 6.08, 20.78], [1.81, 0.36, 20.74], [9.08, 6.52, 20.75], [9.04, 0.36, 20.74], [1.83, 6.55, 20.73], [5.46, 3.68, 20.76], [5.44, 9.75, 20.83], [1.83, 2.9, 20.77], [9.06, 9.08, 20.79], [9.02, 2.89, 20.77], [1.82, 9.05, 20.77], [0.01, 5.3, 21.58], [3.79, 1.18, 21.64], [7.07, 1.13, 21.73], [3.64, 3.3, 21.82], [7.22, 3.24, 21.82], [10.86, 3.2, 21.76], [3.49, 5.39, 21.83], [7.47, 5.32, 22.02], [10.82, 1.1, 21.92], [5.48, 7.13, 22.8], [2.04, 11.45, 22.69], [8.83, 11.57, 22.84], [5.41, 9.36, 22.98], [1.82, 9.39, 22.96], [9.11, 9.43, 22.91], [1.59, 7.3, 22.86], [9.28, 7.27, 22.94], [5.44, 11.52, 23.09], [0.07, 12.18, 23.81], [0.06, 5.96, 23.74], [7.21, 0.32, 23.81], [3.53, 6.55, 23.81], [3.58, 0.48, 23.74], [7.37, 6.72, 23.84], [10.7, 3.57, 23.81], [0.0, 9.92, 23.84], [7.14, 2.76, 23.9], [3.63, 8.91, 23.9], [3.89, 2.89, 23.84], [7.28, 8.97, 23.74], [4.78, 5.28, 25.44], [9.32, 1.11, 25.18], [1.64, 1.27, 24.32], [8.98, 3.21, 24.84], [1.83, 3.2, 24.85], [5.44, 3.22, 25.25], [9.09, 5.36, 25.17], [1.96, 5.15, 24.38], [4.88, 1.13, 25.58], [8.63, 1.17, 42.7], [2.08, 3.21, 43.38], [0.92, 3.21, 41.22], [10.43, 1.17, 41.09], [9.04, 1.17, 39.07], [2.24, 3.21, 39.11], [0.91, 3.21, 37.06], [10.42, 1.17, 37.06], [9.06, 1.17, 35.03], [2.27, 3.21, 35.03], [0.91, 3.21, 33.0], [10.42, 1.17, 33.0], [9.11, 1.14, 30.93], [2.22, 3.21, 30.97], [0.89, 3.22, 28.9], [10.39, 1.17, 28.8], [8.83, 0.97, 26.89], [2.65, 3.18, 27.25], [3.19, 1.17, 42.7], [7.51, 3.21, 43.38], [6.35, 3.21, 41.22], [4.99, 1.17, 41.09], [3.61, 1.17, 39.07], [7.68, 3.21, 39.11], [6.34, 3.21, 37.06], [4.99, 1.17, 37.06], [3.63, 1.17, 35.03], [7.71, 3.21, 35.03], [6.34, 3.21, 33.0], [4.99, 1.17, 33.0], [3.57, 1.15, 31.01], [7.79, 3.21, 31.04], [6.26, 3.22, 29.18], [5.05, 1.11, 29.1], [3.85, 0.99, 27.0], [7.49, 3.21, 27.08], [8.63, 5.26, 42.7], [2.08, 7.3, 43.38], [0.92, 7.3, 41.22], [10.43, 5.25, 41.09], [9.04, 5.26, 39.07], [2.24, 7.3, 39.11], [0.91, 7.3, 37.06], [10.42, 5.26, 37.06], [9.06, 5.26, 35.03], [2.27, 7.3, 35.03], [0.91, 7.3, 33.0], [10.42, 5.26, 33.0], [9.11, 5.28, 30.93], [2.21, 7.3, 30.94], [0.95, 7.25, 28.8], [10.36, 5.26, 28.78], [8.71, 5.45, 26.91], [2.17, 7.27, 26.69], [3.19, 5.26, 42.7], [7.51, 7.3, 43.38], [6.35, 7.3, 41.22], [4.99, 5.25, 41.09], [3.61, 5.26, 39.07], [7.68, 7.3, 39.11], [6.34, 7.3, 37.06], [4.99, 5.26, 37.06], [3.63, 5.26, 35.03], [7.71, 7.3, 35.03], [6.34, 7.3, 33.0], [4.99, 5.26, 33.0], [3.58, 5.27, 31.0], [7.75, 7.32, 30.99], [6.32, 7.34, 29.02], [5.0, 5.3, 29.03], [3.78, 5.39, 26.9], [7.35, 7.43, 26.83], [8.63, 9.35, 42.7], [2.08, 11.39, 43.38], [0.92, 11.39, 41.22], [10.43, 9.34, 41.09], [9.04, 9.35, 39.07], [2.24, 11.39, 39.11], [0.91, 11.39, 37.06], [10.42, 9.34, 37.06], [9.06, 9.34, 35.03], [2.27, 11.39, 35.03], [0.91, 11.39, 33.0], [10.42, 9.34, 33.0], [9.13, 9.34, 30.96], [2.2, 11.39, 30.93], [0.98, 11.43, 28.77], [10.49, 9.35, 28.89], [8.67, 9.36, 27.3], [2.22, 11.41, 26.65], [3.19, 9.35, 42.7], [7.51, 11.39, 43.38], [6.35, 11.39, 41.22], [4.99, 9.34, 41.09], [3.61, 9.35, 39.07], [7.68, 11.39, 39.11], [6.34, 11.39, 37.06], [4.99, 9.34, 37.06], [3.63, 9.34, 35.03], [7.71, 11.39, 35.03], [6.34, 11.39, 33.0], [4.99, 9.34, 33.0], [3.57, 9.35, 31.01], [7.75, 11.36, 30.98], [6.37, 11.35, 28.96], [4.94, 9.36, 29.0], [3.27, 9.33, 27.22], [7.4, 11.3, 26.74]], "largest_force_eV_per_A": 0.079}, "run_times": ["structure search with the learned potential PET-MAD and D3 (288 atoms): 953 s on 16 vCPUs (AMD EPYC).", "r²SCAN+rVV10 potentials and edges of a bulk crystal in our DFT code, 2 runs (2 to 30 atoms): 4 to 14 s each on 16 vCPUs (AMD EPYC, Intel Xeon).", "HSE06 band edges of a bulk crystal in our DFT code (30 atoms): 16 s on 60 vCPUs (AMD EPYC).", "HSE06 band edges of a bulk crystal in our DFT code (2 atoms): 6 s on 16 vCPUs (AMD EPYC).", "r²SCAN+rVV10 relaxation of a slab in our DFT code, 3 runs (108 to 288 atoms): 47 to 1,044 s each on 16 vCPUs (AMD EPYC, Intel Xeon).", "r²SCAN+rVV10 single point of a slab in our DFT code, 3 runs (108 to 288 atoms): 64 to 427 s each on 16 vCPUs (AMD EPYC, Intel Xeon)."]}